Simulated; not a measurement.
{"series": "incorporation of an adatom, as the crystal changes (dopant: Sb; its sublattice: anion sites; face: (110); cover: none)", "what_changes": "the crystal", "about": "These values are gathered from the members' own records, and the series may have further members that aren't given here. A pair of members is compared in the methods that have both. The methods disagree on it if two put it in opposite orders, each by more than any stated margin, and it's otherwise too close to tell if one is within that margin. Signs are counted likewise. A percentage is null where the mean size is within the margin. Agreement between methods doesn't show that they're right.", "quantities": [{"quantity": "the incorporation energy, in eV", "methods_and_checks": ["Plane-wave PAW DFT on slabs in the DFT code, with no zero-point terms. A learned potential proposed the structures, r²SCAN+rVV10 converged them, and any other method is a single point on those. This sort of energy hasn't been checked against measurements. RPBE has no dispersion term, so can put a state that dispersion binds, as it does a large adsorbed molecule, far too high. The methods' agreement is therefore also counted without it."], "members": [{"member": "AlAs", "r²SCAN+rVV10": 0.53, "HSE06-D3(BJ)": 0.52, "rev-vdW-DF2": 0.52, "RPBE": 0.5}, {"member": "GaAs", "r²SCAN+rVV10": 0.44, "HSE06-D3(BJ)": 0.46, "rev-vdW-DF2": 0.46, "RPBE": 0.46}, {"member": "InAs", "r²SCAN+rVV10": 0.32, "HSE06-D3(BJ)": 0.3, "rev-vdW-DF2": 0.34, "RPBE": 0.32}], "agreement": {"margin": 0.03, "all methods but RPBE": {"on_each_member's_sign": {"agree": 3, "disagree": 0}, "on_each_pair's_order": {"agree": 3, "disagree": 0}}, "all methods": {"on_each_member's_sign": {"agree": 3, "disagree": 0}, "on_each_pair's_order": {"agree": 3, "disagree": 0}}, "HSE06-D3(BJ) against r²SCAN+rVV10": {"on_each_member's_sign": {"agree": 3, "disagree": 0}, "on_each_pair's_order": {"agree": 3, "disagree": 0}, "mean_difference": -0.00333, "mean_absolute_difference_as_percent_of_the_mean_size": 3.9, "mean_absolute_difference_in_changes_between_members_as_percent_of_their_mean_size": 19.0}, "rev-vdW-DF2 against r²SCAN+rVV10": {"on_each_member's_sign": {"agree": 3, "disagree": 0}, "on_each_pair's_order": {"agree": 3, "disagree": 0}, "mean_difference": 0.01, "mean_absolute_difference_as_percent_of_the_mean_size": 3.9, "mean_absolute_difference_in_changes_between_members_as_percent_of_their_mean_size": 14.3}, "RPBE against r²SCAN+rVV10": {"on_each_member's_sign": {"agree": 3, "disagree": 0}, "on_each_pair's_order": {"agree": 3, "disagree": 0}, "mean_difference": -0.00333, "mean_absolute_difference_as_percent_of_the_mean_size": 3.9, "mean_absolute_difference_in_changes_between_members_as_percent_of_their_mean_size": 23.8}}}]}